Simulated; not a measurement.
{"series": "Paramagnetic pairs with an interstitial H in zinc-blende GaAs, at the charge -1", "what_changes": "its partner (a small v is a vacancy)", "about": "These values are gathered from the members' own records, and the series may have further members that aren't given here. A pair of members is compared in the methods that have both. The methods disagree on it if two put it in opposite orders, each by more than any stated margin, and it's otherwise too close to tell if one is within that margin. Signs are counted likewise. A percentage is null where the mean size is within the margin. Agreement between methods doesn't show that they're right.", "quantities": [{"quantity": "the principal hyperfine coupling of ⁷⁵As, for the shell and along the axis where it's largest in HSE06, in MHz", "methods_and_checks": ["These are calculated by DFT in VASP, in HSE06, a dielectric-dependent PBE0, r²SCAN and PBEsol, all at HSE06's static structure, with no spin–orbit coupling. Even in the hybrids, a small isotropic part can be off by tens of per cent or more for that reason, as each record's tests on radicals show. Each cell has one k-point. For the same spin density a coupling goes as 1/S. Against measured couplings, HSE06's median error in size was 7% for nuclei other than transition-metal guests' own, which passed our check, and 39% for those, which missed it: d³ and d⁵ ions were too small, and the d⁷ and d⁸ ions of Co, Ni and Cu too large."], "members": [{"member": "Mg_Ga, S = 1/2", "note": "never the lowest charge; perhaps not the lowest state", "HSE06": 677.0, "DD-PBE0": 620.0, "r²SCAN": 656.0, "PBEsol": 547.0}, {"member": "v_As, S = 1/2", "note": "never the lowest charge", "HSE06": 216.0, "DD-PBE0": 199.0, "r²SCAN": 217.0, "PBEsol": 182.0}, {"member": "v_Ga, S = 1/2", "note": "its own record has a further note. The energy changes little in HSE06 as the spin is shared otherwise among its atoms, so a real centre may share it otherwise, or show an average. In PBEsol this coupling differs between the one k-point and a mesh by 11% of the larger.", "HSE06": 629.0, "DD-PBE0": 484.0, "r²SCAN": 549.0, "PBEsol": 402.0}], "agreement": {"margin": 1.0, "all methods": {"on_each_member's_sign": {"agree": 3, "disagree": 0}, "on_each_pair's_order": {"agree": 3, "disagree": 0}}, "DD-PBE0 against HSE06": {"on_each_member's_sign": {"agree": 3, "disagree": 0}, "on_each_pair's_order": {"agree": 3, "disagree": 0}, "mean_difference": -73.0, "mean_absolute_difference_as_percent_of_the_mean_size": 14.4, "mean_absolute_difference_in_changes_between_members_as_percent_of_their_mean_size": 27.8}, "r²SCAN against HSE06": {"on_each_member's_sign": {"agree": 3, "disagree": 0}, "on_each_pair's_order": {"agree": 3, "disagree": 0}, "mean_difference": -33.3, "mean_absolute_difference_as_percent_of_the_mean_size": 6.7, "mean_absolute_difference_in_changes_between_members_as_percent_of_their_mean_size": 17.6}, "PBEsol against HSE06": {"on_each_member's_sign": {"agree": 3, "disagree": 0}, "on_each_pair's_order": {"agree": 3, "disagree": 0}, "mean_difference": -130.0, "mean_absolute_difference_as_percent_of_the_mean_size": 25.7, "mean_absolute_difference_in_changes_between_members_as_percent_of_their_mean_size": 41.9}}}, {"quantity": "the principal hyperfine coupling of ⁶⁹Ga, for the shell and along the axis where it's largest in HSE06, in MHz", "methods_and_checks": ["These are calculated by DFT in VASP, in HSE06, a dielectric-dependent PBE0, r²SCAN and PBEsol, all at HSE06's static structure, with no spin–orbit coupling. Even in the hybrids, a small isotropic part can be off by tens of per cent or more for that reason, as each record's tests on radicals show. Each cell has one k-point. For the same spin density a coupling goes as 1/S. Against measured couplings, HSE06's median error in size was 7% for nuclei other than transition-metal guests' own, which passed our check, and 39% for those, which missed it: d³ and d⁵ ions were too small, and the d⁷ and d⁸ ions of Co, Ni and Cu too large."], "members": [{"member": "Mg_Ga, S = 1/2", "note": "never the lowest charge; perhaps not the lowest state", "HSE06": 1483.0, "DD-PBE0": 1357.0, "r²SCAN": 1410.0, "PBEsol": 1164.0}, {"member": "v_As, S = 1/2", "note": "never the lowest charge", "HSE06": 2424.0, "DD-PBE0": 2152.0, "r²SCAN": 2302.0, "PBEsol": 1871.0}, {"member": "v_Ga, S = 1/2", "note": "its own record has a further note. The energy changes little in HSE06 as the spin is shared otherwise among its atoms, so a real centre may share it otherwise, or show an average. In PBEsol this coupling differs between the one k-point and a mesh by 10% of the larger.", "HSE06": -60.7, "DD-PBE0": -44.3, "r²SCAN": -45.5, "PBEsol": -27.4}], "agreement": {"margin": 1.0, "all methods": {"on_each_member's_sign": {"agree": 3, "disagree": 0}, "on_each_pair's_order": {"agree": 3, "disagree": 0}}, "DD-PBE0 against HSE06": {"on_each_member's_sign": {"agree": 3, "disagree": 0}, "on_each_pair's_order": {"agree": 3, "disagree": 0}, "mean_difference": -127.0, "mean_absolute_difference_as_percent_of_the_mean_size": 10.4, "mean_absolute_difference_in_changes_between_members_as_percent_of_their_mean_size": 11.6}, "r²SCAN against HSE06": {"on_each_member's_sign": {"agree": 3, "disagree": 0}, "on_each_pair's_order": {"agree": 3, "disagree": 0}, "mean_difference": -59.9, "mean_absolute_difference_as_percent_of_the_mean_size": 5.3, "mean_absolute_difference_in_changes_between_members_as_percent_of_their_mean_size": 5.5}, "PBEsol against HSE06": {"on_each_member's_sign": {"agree": 3, "disagree": 0}, "on_each_pair's_order": {"agree": 3, "disagree": 0}, "mean_difference": -280.0, "mean_absolute_difference_as_percent_of_the_mean_size": 22.8, "mean_absolute_difference_in_changes_between_members_as_percent_of_their_mean_size": 23.6}}}]}